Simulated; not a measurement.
{"series": "Adsorption of the chlorosilanes on GaN(0001), with OH on three in four of the top Ga atoms and H₂O on the rest, beyond DFT", "what_changes": "the number of Cl", "about": "These values are gathered from the members' own records, and the series may have further members that aren't given here. A pair of members is compared in the methods that have both. The methods disagree on it if two put it in opposite orders, each by more than any stated margin, and it's otherwise too close to tell if one is within that margin. Signs are counted likewise. A percentage is null where the mean size is within the margin. Agreement between methods doesn't show that they're right.", "quantities": [{"quantity": "adsorption energy, in eV", "methods_and_checks": ["Plane-wave PAW DFT, with one adsorbate in a periodic slab's cell. A learned potential proposed the poses, r²SCAN+rVV10 relaxed the best, and the other functionals took its lowest structure, which they relaxed again on metals and left as it was elsewhere, so another form may be lower in them. Each value is for the lowest structure found in which the adsorbate stays whole, counted from the clean slab and the free adsorbate, and is negative for binding. A member that reacted in every start, or in effect in its lowest structure, is missing. Reactions weren't searched for and no barrier was calculated, so a member with no remark on a lower product may be only metastable too. Members can also differ in their cell, as each one's coverage shows, and unlike surfaces in their slab's thickness and in how fully they're ended. The methods beyond DFT are single points on r²SCAN+rVV10's structures. The RPA takes the whole slab and PBEsol's orbitals, and rSE adds renormalised single excitations. A CCSD(T)-corrected value is RPA+rSE's on the slab, or failing that r²SCAN+rVV10's, plus CCSD(T)'s difference from it on a capped cluster."], "members": [{"member": "SiH4", "note": "1.0 per nm²; no bond to the surface; counted from a metastable form of the clean slab; the search also met a lower product of a reaction, at -0.76 eV in r²SCAN+rVV10; in r²SCAN+rVV10 its class is unchecked against measurements; in RPA+rSE its class is unchecked against measurements", "RPA+rSE": -0.19, "RPA": -0.14, "r²SCAN+rVV10": -0.21, "rev-vdW-DF2": -0.18, "RPBE-D3": -0.19, "HSE06-D3": -0.24, "ωB97M-V": -0.23}, {"member": "SiCl4", "note": "1.0 per nm²; Si bonded to the surface's O at 1.60 Å, hydrogen-bonded, with 1 Si–Cl bond much stretched, with 3 O–H bonds of the slab opened; counted from a metastable form of the clean slab; the search also met a lower product of a reaction, at -1.69 eV in r²SCAN+rVV10; in r²SCAN+rVV10 its class is unchecked against measurements; its own record has a doubt; in RPA+rSE its class is unchecked against measurements; a value beyond DFT has a doubt", "RPA+rSE": -0.53, "RPA": -0.27, "r²SCAN+rVV10": -0.76, "rev-vdW-DF2": -0.61, "RPBE-D3": -0.23, "HSE06-D3": -0.93, "ωB97M-V": -0.56}], "agreement": {"margin": 0.05, "all methods": {"on_each_member's_sign": {"agree": 2, "disagree": 0}, "on_each_pair's_order": {"agree": 0, "disagree": 0, "too_close_to_tell": 1}}, "RPA against RPA+rSE": {"on_each_member's_sign": {"agree": 2, "disagree": 0}, "on_each_pair's_order": {"agree": 1, "disagree": 0}, "mean_difference": 0.155, "mean_absolute_difference_as_percent_of_the_mean_size": 43.1, "mean_absolute_difference_in_changes_between_members_as_percent_of_their_mean_size": 61.8}, "r²SCAN+rVV10 against RPA+rSE": {"on_each_member's_sign": {"agree": 2, "disagree": 0}, "on_each_pair's_order": {"agree": 1, "disagree": 0}, "mean_difference": -0.125, "mean_absolute_difference_as_percent_of_the_mean_size": 34.7, "mean_absolute_difference_in_changes_between_members_as_percent_of_their_mean_size": 61.8}, "rev-vdW-DF2 against RPA+rSE": {"on_each_member's_sign": {"agree": 2, "disagree": 0}, "on_each_pair's_order": {"agree": 1, "disagree": 0}, "mean_difference": -0.035, "mean_absolute_difference_as_percent_of_the_mean_size": 12.5, "mean_absolute_difference_in_changes_between_members_as_percent_of_their_mean_size": 26.5}, "RPBE-D3 against RPA+rSE": {"on_each_member's_sign": {"agree": 2, "disagree": 0}, "on_each_pair's_order": {"agree": 0, "disagree": 0, "too_close_to_tell": 1}, "mean_difference": 0.15, "mean_absolute_difference_as_percent_of_the_mean_size": 41.7, "mean_absolute_difference_in_changes_between_members_as_percent_of_their_mean_size": 88.2}, "HSE06-D3 against RPA+rSE": {"on_each_member's_sign": {"agree": 2, "disagree": 0}, "on_each_pair's_order": {"agree": 1, "disagree": 0}, "mean_difference": -0.225, "mean_absolute_difference_as_percent_of_the_mean_size": 62.5, "mean_absolute_difference_in_changes_between_members_as_percent_of_their_mean_size": 102.9}, "ωB97M-V against RPA+rSE": {"on_each_member's_sign": {"agree": 2, "disagree": 0}, "on_each_pair's_order": {"agree": 1, "disagree": 0}, "mean_difference": -0.035, "mean_absolute_difference_as_percent_of_the_mean_size": 9.7, "mean_absolute_difference_in_changes_between_members_as_percent_of_their_mean_size": 2.9}}}]}